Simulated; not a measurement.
{"series": "Adsorption of the fluorocarbons on hydroxylated rutile SnO₂(110), with 4.7 terminal OH and 4.7 bridging OH per nm²", "what_changes": "the carbon frame", "about": "These values are gathered from the members' own records, and the series may have further members that aren't given here. A pair of members is compared in the methods that have both. The methods disagree on it if two put it in opposite orders, each by more than any stated margin, and it's otherwise too close to tell if one is within that margin. Signs are counted likewise. A percentage is null where the mean size is within the margin. Agreement between methods doesn't show that they're right.", "quantities": [{"quantity": "adsorption energy, in eV", "methods_and_checks": ["Plane-wave PAW DFT, with one adsorbate in a periodic slab's cell. A learned potential proposed the poses, r²SCAN+rVV10 relaxed the best, and the other functionals took its lowest structure, which they relaxed again on metals and left as it was elsewhere, so another form may be lower in them. Each value is for the lowest structure found in which the adsorbate stays whole, counted from the clean slab and the free adsorbate, and is negative for binding. A member that reacted in every start, or in effect in its lowest structure, is missing. Reactions weren't searched for and no barrier was calculated, so a member with no remark on a lower product may be only metastable too. Members can also differ in their cell, as each one's coverage shows, and unlike surfaces in their slab's thickness and in how fully they're ended."], "members": [{"member": "CF4", "note": "0.8 per nm²; no bond to the surface; its class is unchecked against measurements", "r²SCAN+rVV10": -0.27, "rev-vdW-DF2": -0.18, "RPBE-D3": -0.14, "HSE06-D3": -0.18, "ωB97M-V": -0.25}, {"member": "C4F6", "note": "0.8 per nm²; C bonded to the surface's O at 1.29 Å, hydrogen-bonded, with 2 O–H bonds of the slab opened; on a denser k-mesh than usual; this state may have a partly filled band, so its energy may depend more than usual on the coverage; its class is unchecked against measurements; its own record has a doubt", "r²SCAN+rVV10": -0.74, "rev-vdW-DF2": -1.11, "RPBE-D3": -0.63}, {"member": "C4F8", "note": "0.8 per nm²; no bond to the surface; its class is unchecked against measurements", "r²SCAN+rVV10": -0.49, "rev-vdW-DF2": -0.32, "RPBE-D3": -0.23, "HSE06-D3": -0.33, "ωB97M-V": -0.47}], "agreement": {"margin": 0.05, "all methods": {"on_each_member's_sign": {"agree": 3, "disagree": 0}, "on_each_pair's_order": {"agree": 3, "disagree": 0}}, "rev-vdW-DF2 against r²SCAN+rVV10": {"on_each_member's_sign": {"agree": 3, "disagree": 0}, "on_each_pair's_order": {"agree": 3, "disagree": 0}, "mean_difference": -0.0367, "mean_absolute_difference_as_percent_of_the_mean_size": 42.0, "mean_absolute_difference_in_changes_between_members_as_percent_of_their_mean_size": 114.9}, "RPBE-D3 against r²SCAN+rVV10": {"on_each_member's_sign": {"agree": 3, "disagree": 0}, "on_each_pair's_order": {"agree": 3, "disagree": 0}, "mean_difference": 0.167, "mean_absolute_difference_as_percent_of_the_mean_size": 33.3, "mean_absolute_difference_in_changes_between_members_as_percent_of_their_mean_size": 31.9}, "HSE06-D3 against r²SCAN+rVV10": {"on_each_member's_sign": {"agree": 2, "disagree": 0}, "on_each_pair's_order": {"agree": 1, "disagree": 0}, "mean_difference": 0.125, "mean_absolute_difference_as_percent_of_the_mean_size": 32.9, "mean_absolute_difference_in_changes_between_members_as_percent_of_their_mean_size": 31.8}, "ωB97M-V against r²SCAN+rVV10": {"on_each_member's_sign": {"agree": 2, "disagree": 0}, "on_each_pair's_order": {"agree": 1, "disagree": 0}, "mean_difference": 0.02, "mean_absolute_difference_as_percent_of_the_mean_size": 5.3, "mean_absolute_difference_in_changes_between_members_as_percent_of_their_mean_size": 0.0}}}]}